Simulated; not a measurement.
{"formula": "Y8RhIn3", "space_group": "P6_3mc", "property": "Bader charges", "method": {"name": "r²SCAN, with Bader's analysis of the density", "program": "our DFT code", "known_error": "In our tests on over 100 crystals, our DFT code's and VASP's mean charges of an element differed by 0.01 e in the median, and by about 0.3 e at most, in perchlorates, where our DFT code's match a calculation with all the electrons."}, "notes": ["A Bader charge is not an oxidation state: in a salt it's usually smaller, and in an alloy it also counts how the atoms share the space.", "Our own script averages the atoms' charges, and gives any maximum of the density on a bond between two like atoms of a non-metal or metalloid to those atoms.", "Electrons between the atoms, as in an electride, count as an atom's unless the density has a maximum there."], "caution": "The crystal's structure or ground state is in some doubt; see the notes after the results.", "values": {"mean_charges_e": {"Y": 1.34, "Rh": -3.37, "In": -2.44}, "mean_basin_volumes_Å3": {"Y": 19.8, "Rh": 41.1, "In": 44.9}}, "structure": {"cell": {"a": 10.421, "c": 7.102}, "sites": [["Y", "2a", 0, 0, 0], ["Y", "2b", "1/3", "2/3", 0.1027], ["Y", "6c", 0.1757, 0.8243, 0.7783], ["Y", "6c", 0.4658, 0.5342, 0.4844], ["Rh", "2b", "1/3", "2/3", 0.7125], ["In", "6c", 0.1635, 0.8365, 0.2367]], "relaxed_in": "r²SCAN", "starting_structure": "a guess, made by putting other elements into another crystal's structure, and relaxing or resizing it with learned potentials"}, "ground_state": {"method": "r²SCAN", "program": "our DFT code", "energy_above_hull_meV_per_atom": 0, "magnetic_order": "none"}, "notes_on_the_results": {"notes": ["The remaining notes are on the crystal's structure and ground state.", "The ground state's bands, in r²SCAN, touch or overlap only slightly, and that functional can close a real gap."]}, "run_times": {"this_property": ["Our DFT code, r²SCAN single point with Bader charges (24 atoms, 175 k-points): 64 s on 16 vCPUs (Intel Xeon)."]}}